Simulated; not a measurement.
{"material": "F-43m ZnS(110) on R-3m GeSb₂Te₄(0001)", "family": "junctions of semiconductors and insulators", "design": {"substrate": "GeSb2Te4", "film": "ZnS", "fit": 1}, "method": "One abrupt interface between two stoichiometric slabs in vacuum, at 0 K, with the film strained to the substrate. Indices are on the axes of each space group's standard setting. Each crystal was relaxed beforehand in r²SCAN+rVV10 in VASP. The learned potential PET-MAD ranked its faces and endings, and with D3 chose the arrangement, and but for magnetic metals and some other magnets set the film's thinning and inner displacements and each slab's far face, which DFT holds as they are. r²SCAN+rVV10 in our DFT code (PAW, 480 eV, dipole correction) relaxed up to 6 Å on each side of the interface, and the same atoms of each slab alone, for up to three pairs of endings. The values are those of the pair with the highest work of separation less the cost of its two cuts, which is the potential's less what the bare slabs gain in DFT. Band edges are those of the unstrained bulk crystals in HSE06, plus any spin–orbit shift, lined up by the atoms' potentials in each slab's middle, and followed to the interface along any field there. The spin–orbit shifts of GeSb₂Te₄ are HSE06's own, on that build. They're how far the whole zone's edges move, against the mean potential, when the coupling is turned on. The spin–orbit shifts of ZnS are from r²SCAN in VASP.", "check_against_measurements": {"summary": "The valence offsets were compared with published measurements on 103 pairs, whatever face was measured, and the conduction offsets on 40, many of them derived from measured gaps. They were 0.91 and 0.93 eV off (root mean square). Half of the valence offsets were within 0.38 eV, but 19 missed by over 1 eV, and the worst by 3.9 eV. Sorted afterwards, those with a face that is said to be made neutral by a partly filled plane, or with a warning of a field, did no better than predicting no change, and those with a gap of over 6 eV were about 1.2 eV off. The work and the dipole are unchecked. About a fifth of the library was added after this comparison: most of its magnets, ordered alloys and semimetals, every crystal of over 24 atoms, and those with Pr, Nd or a noble gas.", "properties": {"valence offset": {"bar": "missed, with a mean error in a change of 0.92 eV, against a bar of 0.35 and 1.76 for predicting no change", "least_change_taken_as_resolved": "0.95 eV"}, "conduction offset": {"bar": "missed, with a mean error in a change of 0.70 eV, against a bar of 0.35 and 1.42 for predicting no change", "least_change_taken_as_resolved": "0.95 eV"}}}, "known_limit": "Our DFT code often warns that a k-mesh, which is shifted off Γ, lacks the crystal's symmetry. For 107 bulk crystals with that warning, the HSE06 gaps were within 0.1 eV of VASP's. Its effect on the slabs is untested.", "warnings": ["GeSb₂Te₄ is a small ordered cell, which stands for a crystal whose mixed atoms are usually disordered. Its gap and band edges may differ from a random one's by a few tenths of an eV.", "Nothing tests how far the two crystals would react in time, or whether this interface could be grown. Other faces, endings or oxygen contents can give very different values."], "caution": "Some of these results are doubtful; see the notes after them.", "substrate": {"formula": "GeSb2Te4", "space_group": "R-3m", "lattice_lengths_A": [4.26, 4.26, 41.25], "face": "(0001)", "cells_in_the_ending": 1, "outer_planes_before_relaxing": "Te, Sb at 1.7 Å", "on_the_relaxed_bare_face": "each element's outermost atom lies at a depth of 0.0 Å for Te, 1.7 Å for Sb and 5.4 Å for Ge", "hse06_gap_eV": 0.12, "r2scan_rvv10_gap_without_spin_orbit_coupling_eV": 0.31, "spin_orbit_coupling_included": true, "bare_ionisation_energy_eV": 4.57, "bare_electron_affinity_eV": 4.44}, "film": {"formula": "ZnS", "space_group": "F-43m", "lattice_lengths_A": [5.37, 5.37, 5.37], "face": "(110)", "cells_in_the_ending": 1, "outer_planes_before_relaxing": "ZnS, ZnS at 1.9 Å", "on_the_relaxed_bare_face": "each element's outermost atom lies at a depth of 0.0 Å for S and 0.6 Å for Zn", "note": "The lattice lengths are the unstrained crystal's, and the bare levels the strained film's.", "hse06_gap_eV": 3.4, "r2scan_rvv10_gap_without_spin_orbit_coupling_eV": 2.7, "spin_orbit_coupling_included": true, "bare_ionisation_energy_eV": 6.78, "bare_electron_affinity_eV": 3.38}, "fit": "4 cells of ZnS(110) on 5 of GeSb₂Te₄(0001), with [1-10] along [10-10], in 78.6 Å² and 150 atoms; the film is strained by −0.9% and −2.9% in the plane and +1.3% along its normal", "values": {"valence_offset_eV": -1.92, "conduction_offset_eV": 1.36, "work_of_separation_J_per_m2": 0.27, "shortest_distance_across_A": 3.4, "interface_dipole_eV": 0.29, "alignment": "straddling (type I), with the lower conduction edge in GeSb₂Te₄ and the higher valence edge in GeSb₂Te₄"}, "standard_errors": {}, "definitions": {"valence_offset_eV": "The film's valence edge less the substrate's.", "conduction_offset_eV": "The film's conduction edge less the substrate's.", "work_of_separation_J_per_m2": "The energy to part the interface into two relaxed slabs, with the film still strained.", "shortest_distance_across_A": "The shortest distance between an atom of the substrate and one of the film.", "interface_dipole_eV": "How far joining raises the film's levels against the substrate's, from where a common vacuum level puts them."}, "search": ["the learned potential PET-MAD, with D3's dispersion, relaxed 32 placings, and has a work of separation of 0.27 J/m² for this one", "GeSb₂Te₄ ends, before relaxing and in one cell of its face, in Te, Sb at 1.7 Å", "ZnS ends, before relaxing and in one cell of its face, in ZnS, ZnS at 1.9 Å"], "other_endings": [], "bonding": "shortest distance across 3.40 Å (Zn–Te, the film's atom first); contacts within 1.17 times their covalent radii and 0.7 Å of both atoms' shortest: none", "structure": {"cell_A": [[0.0, 7.378, 0.0], [-10.65, -3.689, 0.0], [0.0, 0.0, 60.48]], "symbols": "Te Sb Te Ge Te Sb Te Te Sb Te Ge Te Sb Te Te Sb Te Ge Te Sb Te Te Sb Te Ge Te Sb Te Te Sb Te Ge Te Sb Te Te Sb Te Ge Te Sb Te Te Sb Te Ge Te Sb Te Te Sb Te Ge Te Sb Te Te Sb Te Ge Te Sb Te Te Sb Te Ge Te Sb Te Zn S Zn S Zn S Zn S Zn S Zn S Zn S Zn S Zn S Zn S Zn S Zn S Zn S Zn S Zn S Zn S Zn S Zn S Zn S Zn S Zn S Zn S Zn S Zn S Zn S Zn S Zn S Zn S Zn S Zn S Zn S Zn S Zn S Zn S Zn S Zn S Zn S Zn S Zn S Zn S", "substrate_atoms": 70, "positions_from_the_learned_potential_A": [[-8.52, 2.46, 7.73], [-6.38, 1.23, 9.43], [-8.52, 0.0, 11.44], [-8.52, 2.46, 13.1], [-6.39, 1.23, 14.78], [-6.39, 3.69, 16.79], [-8.52, 2.46, 18.49], [-6.39, 1.23, 21.45], [-8.52, 0.0, 23.15], [-8.52, 2.46, 25.16], [-6.39, 1.23, 26.85], [-6.38, 3.68, 28.52], [-8.52, 2.49, 30.52], [-6.45, 1.23, 32.22], [-4.26, 2.46, 7.73], [-2.12, 1.23, 9.43], [-4.26, 0.0, 11.44], [-4.26, 2.46, 13.1], [-2.13, 1.23, 14.78], [-2.13, 3.69, 16.79], [-4.26, 2.46, 18.49], [-2.13, 1.23, 21.45], [-4.26, 0.0, 23.15], [-4.26, 2.46, 25.16], [-2.13, 1.23, 26.85], [-2.13, 3.68, 28.52], [-4.25, 2.47, 30.54], [-2.11, 1.23, 32.26], [-6.39, -1.23, 7.73], [-4.25, 4.92, 9.43], [-6.39, 3.69, 11.44], [-6.39, -1.23, 13.1], [-4.26, 4.92, 14.78], [-4.26, -0.0, 16.79], [-6.39, -1.23, 18.49], [-4.26, 4.92, 21.45], [-6.39, 3.69, 23.15], [-6.39, -1.23, 25.16], [-4.26, 4.92, 26.85], [-4.27, 0.01, 28.47], [-6.4, -1.22, 30.5], [-4.23, 4.92, 32.16], [-10.65, -1.23, 7.73], [-8.51, -2.46, 9.43], [-10.65, -3.69, 11.44], [-10.65, -1.23, 13.1], [-8.52, -2.46, 14.78], [-8.52, -0.0, 16.79], [-10.65, -1.23, 18.49], [-8.52, -2.46, 21.45], [-10.65, -3.69, 23.15], [-10.65, -1.23, 25.16], [-8.52, -2.46, 26.85], [-8.52, -0.0, 28.5], [-0.01, 2.46, 30.53], [-8.47, -2.46, 32.22], [-2.13, 6.15, 7.73], [-10.64, 1.23, 9.43], [-2.13, 3.69, 11.44], [-2.13, 6.15, 13.1], [-0.0, 4.92, 14.78], [-0.0, 7.38, 16.79], [-2.13, 6.15, 18.49], [-0.0, 4.92, 21.45], [-2.13, 3.69, 23.15], [-2.13, 6.15, 25.16], [-0.0, 4.92, 26.85], [-10.64, -3.69, 28.48], [-2.14, 6.17, 30.48], [-0.06, 4.92, 32.16], [-3.09, -0.61, 52.16], [-1.99, 4.93, 52.75], [-6.15, 1.24, 50.77], [-4.77, -0.61, 50.65], [-3.46, -0.61, 48.73], [-2.08, 1.23, 48.78], [-0.81, 4.92, 46.84], [-4.76, -0.62, 46.84], [-3.47, -0.62, 44.91], [-2.1, 4.92, 44.91], [-6.13, 1.23, 42.99], [-4.76, -0.62, 42.99], [-3.47, -0.62, 41.07], [-2.1, 1.23, 41.07], [-6.13, 1.24, 39.17], [-4.75, -0.61, 39.13], [-3.49, -0.6, 37.16], [-2.1, 1.24, 37.25], [-5.82, 1.25, 35.65], [-4.66, -0.6, 35.18], [-8.42, 3.08, 52.16], [-7.32, 1.24, 52.75], [-0.82, 1.24, 50.77], [-10.09, 3.08, 50.65], [-8.78, 3.08, 48.73], [-7.4, -2.46, 48.78], [-6.13, 1.23, 46.84], [-10.08, 3.07, 46.84], [-8.79, 3.07, 44.91], [-7.42, 1.23, 44.91], [-0.81, 1.23, 42.99], [-10.08, 3.07, 42.99], [-8.79, 3.07, 41.07], [-7.42, -2.46, 41.07], [-0.79, 1.24, 39.17], [-10.07, 3.08, 39.13], [-8.81, 3.09, 37.16], [-7.42, -2.45, 37.26], [-0.49, 1.25, 35.67], [-9.99, 3.09, 35.18], [-3.09, 3.08, 52.16], [-1.99, 1.24, 52.75], [-6.15, 4.93, 50.77], [-4.77, 3.08, 50.65], [-3.46, 3.08, 48.73], [-2.08, 4.92, 48.78], [-0.81, 1.23, 46.84], [-4.76, 3.07, 46.84], [-3.47, 3.07, 44.91], [-2.1, 1.23, 44.91], [-6.13, 4.92, 42.99], [-4.76, 3.07, 42.99], [-3.47, 3.07, 41.07], [-2.1, 4.92, 41.07], [-6.12, 4.92, 39.18], [-4.74, 3.08, 39.13], [-3.49, 3.08, 37.16], [-2.11, 4.93, 37.25], [-5.78, 4.93, 35.72], [-4.66, 3.08, 35.18], [-8.42, -0.61, 52.16], [-7.32, -2.45, 52.75], [-0.82, 4.93, 50.77], [-10.09, -0.61, 50.65], [-8.78, -0.61, 48.73], [-7.4, 1.23, 48.78], [-6.13, 4.92, 46.84], [-10.08, -0.62, 46.84], [-8.79, -0.62, 44.91], [-7.42, -2.46, 44.91], [-0.81, 4.92, 42.99], [-10.08, -0.62, 42.99], [-8.79, -0.62, 41.07], [-7.42, 1.23, 41.07], [-0.8, 4.92, 39.17], [-10.07, -0.61, 39.13], [-8.81, -0.61, 37.16], [-7.43, 1.24, 37.24], [-0.46, 4.93, 35.71], [-9.98, -0.6, 35.18]], "relaxed_positions_A": [[-8.52, 2.46, 7.73], [-6.38, 1.23, 9.43], [-8.52, 0.0, 11.44], [-8.52, 2.46, 13.1], [-6.39, 1.23, 14.78], [-6.39, 3.69, 16.79], [-8.52, 2.46, 18.49], [-6.39, 1.23, 21.45], [-8.52, 0.0, 23.15], [-8.52, 2.46, 25.16], [-6.39, 1.23, 26.85], [-6.38, 3.69, 28.55], [-8.52, 2.49, 30.53], [-6.45, 1.25, 32.26], [-4.26, 2.46, 7.73], [-2.12, 1.23, 9.43], [-4.26, 0.0, 11.44], [-4.26, 2.46, 13.1], [-2.13, 1.23, 14.78], [-2.13, 3.69, 16.79], [-4.26, 2.46, 18.49], [-2.13, 1.23, 21.45], [-4.26, 0.0, 23.15], [-4.26, 2.46, 25.16], [-2.13, 1.23, 26.85], [-2.14, 3.69, 28.56], [-4.26, 2.48, 30.57], [-2.1, 1.24, 32.3], [-6.39, -1.23, 7.73], [-4.25, 4.92, 9.43], [-6.39, 3.69, 11.44], [-6.39, -1.23, 13.1], [-4.26, 4.92, 14.78], [-4.26, 0.0, 16.79], [-6.39, -1.23, 18.49], [-4.26, 4.92, 21.45], [-6.39, 3.69, 23.15], [-6.39, -1.23, 25.16], [-4.26, 4.92, 26.85], [-4.27, 0.01, 28.48], [-6.4, -1.22, 30.51], [-4.24, 4.94, 32.16], [-10.65, -1.23, 7.73], [-8.51, -2.46, 9.43], [-10.65, -3.69, 11.44], [-10.65, -1.23, 13.1], [-8.52, -2.46, 14.78], [-8.52, 0.0, 16.79], [-10.65, -1.23, 18.49], [-8.52, -2.46, 21.45], [-10.65, -3.69, 23.15], [-10.65, -1.23, 25.16], [-8.52, -2.46, 26.85], [-8.53, 0.01, 28.52], [-0.01, 2.46, 30.56], [-8.47, -2.45, 32.24], [-2.13, 6.15, 7.73], [-10.64, 1.23, 9.43], [-2.13, 3.69, 11.44], [-2.13, 6.15, 13.1], [0.0, 4.92, 14.78], [0.0, 7.38, 16.79], [-2.13, 6.15, 18.49], [0.0, 4.92, 21.45], [-2.13, 3.69, 23.15], [-2.13, 6.15, 25.16], [0.0, 4.92, 26.85], [-10.64, -3.68, 28.5], [-2.13, 6.17, 30.48], [-0.07, 4.94, 32.17], [-3.09, -0.59, 52.16], [-2.0, 4.94, 52.76], [-6.15, 1.25, 50.78], [-4.77, -0.59, 50.65], [-3.46, -0.6, 48.73], [-2.08, 1.25, 48.79], [-0.81, 4.93, 46.84], [-4.76, -0.61, 46.84], [-3.47, -0.61, 44.92], [-2.1, 4.93, 44.92], [-6.13, 1.24, 43.0], [-4.76, -0.61, 43.0], [-3.47, -0.61, 41.07], [-2.1, 1.24, 41.07], [-6.13, 1.24, 39.16], [-4.74, -0.6, 39.13], [-3.49, -0.6, 37.16], [-2.1, 1.24, 37.25], [-5.84, 1.25, 35.61], [-4.65, -0.6, 35.18], [-8.42, 3.1, 52.16], [-7.32, 1.25, 52.76], [-0.82, 1.25, 50.78], [-10.09, 3.09, 50.65], [-8.78, 3.09, 48.73], [-7.4, -2.44, 48.79], [-6.13, 1.24, 46.84], [-10.09, 3.08, 46.84], [-8.8, 3.08, 44.92], [-7.42, 1.24, 44.92], [-0.81, 1.24, 43.0], [-10.09, 3.08, 43.0], [-8.8, 3.08, 41.07], [-7.42, -2.45, 41.07], [-0.8, 1.24, 39.17], [-10.07, 3.08, 39.13], [-8.81, 3.09, 37.16], [-7.42, -2.45, 37.26], [-0.51, 1.25, 35.64], [-9.98, 3.1, 35.18], [-3.09, 3.1, 52.16], [-2.0, 1.25, 52.76], [-6.15, 4.94, 50.78], [-4.77, 3.09, 50.65], [-3.46, 3.09, 48.73], [-2.08, 4.93, 48.79], [-0.81, 1.24, 46.84], [-4.76, 3.08, 46.84], [-3.47, 3.08, 44.92], [-2.1, 1.24, 44.92], [-6.13, 4.93, 43.0], [-4.76, 3.08, 43.0], [-3.47, 3.08, 41.07], [-2.1, 4.93, 41.07], [-6.12, 4.93, 39.18], [-4.75, 3.08, 39.14], [-3.49, 3.08, 37.16], [-2.11, 4.93, 37.25], [-5.78, 4.93, 35.71], [-4.65, 3.09, 35.18], [-8.42, -0.59, 52.16], [-7.32, -2.44, 52.76], [-0.82, 4.94, 50.78], [-10.09, -0.59, 50.65], [-8.78, -0.6, 48.73], [-7.4, 1.25, 48.79], [-6.13, 4.93, 46.84], [-10.09, -0.61, 46.84], [-8.8, -0.61, 44.92], [-7.42, -2.45, 44.92], [-0.81, 4.93, 43.0], [-10.09, -0.61, 43.0], [-8.8, -0.61, 41.07], [-7.42, 1.24, 41.07], [-0.8, 4.93, 39.17], [-10.07, -0.6, 39.14], [-8.81, -0.61, 37.16], [-7.43, 1.24, 37.23], [-0.46, 4.93, 35.7], [-9.97, -0.6, 35.18]], "largest_force_eV_per_A": 0.019}, "notes_on_the_results": {"warnings": ["Spin–orbit coupling may close or invert GeSb₂Te₄'s gap, so its edges may be out by a few tenths of an eV.", "The comparison with measurements had no search of the whole zone, and took every spin–orbit shift from r²SCAN, so it doesn't test how the edges of GeSb₂Te₄ are found here."]}, "run_times": ["structure search with the learned potential PET-MAD and D3 (150 atoms): 239 s on 16 vCPUs (AMD EPYC).", "r²SCAN+rVV10 potentials and edges of a bulk crystal in our DFT code, 2 runs (2 to 7 atoms): 4 to 18 s each on 16 vCPUs (AMD EPYC, Intel Xeon).", "HSE06 band edges of a bulk crystal in our DFT code, 2 runs (2 to 7 atoms): 9 to 31 s each on 16 vCPUs (AMD EPYC, Intel Xeon).", "r²SCAN+rVV10 relaxation of a slab in our DFT code, 3 runs (70 to 150 atoms): 36 to 202 s each on 16 vCPUs (AMD EPYC).", "r²SCAN+rVV10 single point of a slab in our DFT code, 3 runs (70 to 150 atoms): 30 to 230 s each on 16 vCPUs (AMD EPYC, Intel Xeon).", "HSE06 band edges of GeSb₂Te₄, at listed points and over the zone, in our DFT code (7 atoms): 35 s on 16 vCPUs (Intel Xeon).", "HSE06 band edges of GeSb₂Te₄ over the zone, without and with spin–orbit coupling, each started from r²SCAN, in our DFT code (7 atoms): 131 s on 16 vCPUs (Intel Xeon).", "HSE06 band edges of ZnS, at listed points and over the zone, in our DFT code (2 atoms): 8 s on 16 vCPUs (AMD EPYC)."]}